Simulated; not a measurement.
{"material": "Fd-3m Bi₂Sn₂O₇(110) on Pca2₁ ZrO₂(110)", "family": "junctions of semiconductors and insulators", "design": {"substrate": "ZrO2 Pca2_1", "film": "Bi2Sn2O7", "fit": 1}, "method": "One abrupt interface between two stoichiometric slabs in vacuum, at 0 K, with the film strained to the substrate. Indices are on the axes of each space group's standard setting. Each crystal was relaxed beforehand in r²SCAN+rVV10 in VASP. The learned potential PET-MAD ranked its faces and endings, and with D3 chose the arrangement, and but for magnetic metals and some other magnets set the film's thinning and inner displacements and each slab's far face, which DFT holds as they are. r²SCAN+rVV10 in our DFT code (PAW, 480 eV, dipole correction) relaxed up to 6 Å on each side of the interface, and the same atoms of each slab alone, for up to three pairs of endings. The values are those of the pair with the highest work of separation less the cost of its two cuts, which is the potential's less what the bare slabs gain in DFT. Band edges are those of the unstrained bulk crystals in HSE06, plus any spin–orbit shift, lined up by the atoms' potentials in each slab's middle, and followed to the interface along any field there. The spin–orbit shifts of Bi₂Sn₂O₇ are HSE06's own, on that build. They're how far the whole zone's edges move, against the mean potential, when the coupling is turned on. The spin–orbit shifts of ZrO₂ are from r²SCAN in VASP.", "check_against_measurements": {"summary": "The valence offsets were compared with published measurements on 103 pairs, whatever face was measured, and the conduction offsets on 40, many of them derived from measured gaps. They were 0.91 and 0.93 eV off (root mean square). Half of the valence offsets were within 0.38 eV, but 19 missed by over 1 eV, and the worst by 3.9 eV. Sorted afterwards, those with a face that is said to be made neutral by a partly filled plane, or with a warning of a field, did no better than predicting no change, and those with a gap of over 6 eV were about 1.2 eV off. The work and the dipole are unchecked. About a fifth of the library was added after this comparison: most of its magnets, ordered alloys and semimetals, every crystal of over 24 atoms, and those with Pr, Nd or a noble gas.", "properties": {"valence offset": {"bar": "missed, with a mean error in a change of 0.92 eV, against a bar of 0.35 and 1.76 for predicting no change", "least_change_taken_as_resolved": "0.95 eV"}, "conduction offset": {"bar": "missed, with a mean error in a change of 0.70 eV, against a bar of 0.35 and 1.42 for predicting no change", "least_change_taken_as_resolved": "0.95 eV"}}}, "known_limit": "Our DFT code often warns that a k-mesh, which is shifted off Γ, lacks the crystal's symmetry. For 107 bulk crystals with that warning, the HSE06 gaps were within 0.1 eV of VASP's. Its effect on the slabs is untested.", "warnings": ["Nothing tests how far the two crystals would react in time, or whether this interface could be grown. Other faces, endings or oxygen contents can give very different values."], "caution": "Some of these results are doubtful; see the notes after them.", "substrate": {"formula": "ZrO2", "space_group": "Pca2_1", "lattice_lengths_A": [5.272, 5.064, 5.085], "face": "(110)", "cells_in_the_ending": 1, "outer_planes_before_relaxing": "ZrO₃, Zr at 0.4 Å, O at 0.9 Å, O at 1.3 Å", "on_the_relaxed_bare_face": "each element's outermost atom lies at a depth of 0.0 Å for O and 0.4 Å for Zr", "hse06_gap_eV": 5.5, "r2scan_rvv10_gap_without_spin_orbit_coupling_eV": 4.39, "spin_orbit_coupling_included": true, "bare_ionisation_energy_eV": 6.95, "bare_electron_affinity_eV": 1.45}, "film": {"formula": "Bi2Sn2O7", "space_group": "Fd-3m", "lattice_lengths_A": [10.61, 10.61, 10.61], "face": "(110)", "cells_in_the_ending": 1, "outer_planes_before_relaxing": "O₂, BiSn at 0.3 Å, O₂ at 0.7 Å, Bi₂Sn₂O₆ at 2.2 Å (the cut goes through a plane of O₄, and leaves it partly filled, with O₂)", "on_the_relaxed_bare_face": "each element's outermost atom lies at a depth of 0.0 Å for O, 0.3 Å for Bi and 0.5 Å for Sn", "note": "The lattice lengths are the unstrained crystal's, and the bare levels the strained film's.", "hse06_gap_eV": 3.37, "r2scan_rvv10_gap_without_spin_orbit_coupling_eV": 3.09, "spin_orbit_coupling_included": true, "bare_ionisation_energy_eV": 7.03, "bare_electron_affinity_eV": 3.66}, "fit": "1 cell of Bi₂Sn₂O₇(110) on 2 of ZrO₂(110), with [1-10] along [1-10], in 74.3 Å² and 230 atoms; the film is strained by −2.6% and −4.1% in the plane and +3.9% along its normal", "values": {"valence_offset_eV": 0.04, "conduction_offset_eV": -2.09, "work_of_separation_J_per_m2": 1.59, "shortest_distance_across_A": 1.98, "interface_dipole_eV": 0.12, "alignment": "between types I and II, as the two valence edges are nearly level"}, "standard_errors": {}, "definitions": {"valence_offset_eV": "The film's valence edge less the substrate's.", "conduction_offset_eV": "The film's conduction edge less the substrate's.", "work_of_separation_J_per_m2": "The energy to part the interface into two relaxed slabs, with the film still strained.", "shortest_distance_across_A": "The shortest distance between an atom of the substrate and one of the film.", "interface_dipole_eV": "How far joining raises the film's levels against the substrate's, from where a common vacuum level puts them."}, "search": ["the learned potential PET-MAD, with D3's dispersion, relaxed 64 placings of 2 pairs of endings, and has a work of separation of 1.58 J/m² for this one", "ZrO₂ ends, before relaxing and in one cell of its face, in ZrO₃, Zr at 0.4 Å, O at 0.9 Å, O at 1.3 Å", "Bi₂Sn₂O₇ ends, before relaxing and in one cell of its face, in O₂, BiSn at 0.3 Å, O₂ at 0.7 Å, Bi₂Sn₂O₆ at 2.2 Å (the cut goes through a plane of O₄, and leaves it partly filled, with O₂)"], "other_endings": ["in the same DFT with ZrO₂ ending in O, Zr₂O at 0.6 Å, O₂ at 0.9 Å, ZrO₃ at 2.4 Å, which ranks 0.08 J/m² behind: valence offset +0.14 eV, conduction offset −1.99 eV, dipole +0.11 eV and work of separation 1.65 J/m², with a bare ionisation energy of 7.05 eV for ZrO₂ and Sn–O nearest across (its joined cell's furthest atom, of O, moved 1.16 Å; less sure, for a slab that may have changed form)"], "bonding": "shortest distance across 1.98 Å (Sn–O, the film's atom first); contacts within 1.17 times their covalent radii and 0.7 Å of both atoms' shortest: Sn–O 1.3 per nm² at 1.98 Å, Bi–O 2.7 per nm² at 2.17–2.32 Å, O–Zr 5.4 per nm² at 2.18–2.34 Å", "structure": {"cell_A": [[0.0, 7.31, 0.0], [-10.171, 0.0, 0.0], [0.0, 0.0, 51.84]], "symbols": "O O O Zr Zr O O Zr Zr O O O O O O Zr Zr O O Zr Zr O O O O O O Zr Zr O O Zr Zr O O O O O O Zr Zr O O Zr Zr O O O O O O Zr Zr O O Zr Zr O O O O O O Zr Zr O O Zr Zr O O O O O O Zr Zr O O Zr Zr O O O O O O Zr Zr O O Zr Zr O O O O O O Zr Zr O O Zr Zr O O O O O O Zr Zr O O Zr Zr O O O O O Bi Sn O O Bi Bi Sn Sn O O O O O O O O O O Bi Bi Sn Sn O O O O Bi Bi Sn Sn O O O O O O O O O O Bi Bi Sn Sn O O O O Bi Bi Sn Sn O O O O O O O O O O Bi Bi Sn Sn O O O O Bi Bi Sn Sn O O O O O O O O O O Bi Bi Sn Sn O O O O Bi Bi Sn Sn O O O O O O O O Bi Sn O O", "substrate_atoms": 120, "positions_from_the_learned_potential_A": [[-3.87, 3.36, 6.74], [-1.64, 0.46, 6.77], [-1.23, 3.26, 6.95], [-5.05, 4.95, 7.19], [-5.15, 1.58, 7.22], [-4.23, 6.87, 7.28], [-1.77, 5.37, 8.1], [-2.53, 3.38, 8.52], [-2.52, 7.21, 8.54], [-3.81, 1.69, 8.85], [-4.31, 4.56, 8.96], [-1.24, 1.62, 8.97], [-3.82, 6.86, 10.34], [-1.82, 3.97, 10.39], [-1.27, 6.76, 10.5], [-5.06, 1.26, 10.66], [-5.1, 5.09, 10.8], [-4.37, 3.1, 11.26], [-1.83, 1.59, 11.71], [-2.53, 6.93, 12.22], [-2.53, 3.4, 12.34], [-3.81, 5.25, 12.47], [-4.38, 0.7, 12.57], [-1.27, 5.11, 12.6], [-3.81, 3.08, 14.02], [-1.83, 0.18, 14.05], [-1.27, 2.94, 14.14], [-5.08, 4.8, 14.27], [-5.08, 1.26, 14.39], [-4.38, 6.6, 14.91], [-1.83, 5.1, 15.36], [-2.53, 3.13, 15.87], [-2.53, 6.9, 16.0], [-3.81, 1.45, 16.12], [-4.38, 4.2, 16.22], [-1.27, 1.31, 16.25], [-3.81, 6.58, 17.67], [-1.83, 3.69, 17.7], [-1.27, 6.45, 17.8], [-5.08, 0.99, 17.92], [-5.08, 4.77, 18.05], [-4.38, 2.8, 18.56], [-1.82, 1.3, 19.02], [-2.5, 6.62, 19.51], [-2.5, 3.12, 19.65], [-3.81, 4.96, 19.75], [-4.33, 0.42, 19.85], [-1.27, 4.81, 19.94], [-3.77, 2.84, 21.33], [-1.77, 7.12, 21.35], [-1.27, 2.67, 21.5], [-5.1, 4.54, 21.5], [-5.1, 1.02, 21.61], [-4.34, 6.33, 22.18], [-1.75, 4.79, 22.99], [-2.58, 2.82, 23.18], [-2.58, 6.7, 23.21], [-3.85, 1.17, 23.25], [-4.41, 3.98, 23.4], [-1.4, 1.05, 23.59], [-8.96, 3.36, 6.74], [-6.73, 0.46, 6.77], [-6.32, 3.26, 6.95], [-10.13, 4.95, 7.19], [-0.07, 1.58, 7.22], [-9.32, 6.87, 7.28], [-6.86, 5.37, 8.1], [-7.62, 3.38, 8.52], [-7.6, 7.21, 8.54], [-8.89, 1.69, 8.85], [-9.4, 4.56, 8.96], [-6.33, 1.62, 8.97], [-8.91, 6.86, 10.34], [-6.91, 3.97, 10.39], [-6.36, 6.76, 10.5], [-10.14, 1.26, 10.66], [-0.02, 5.09, 10.8], [-9.46, 3.1, 11.26], [-6.92, 1.59, 11.71], [-7.62, 6.93, 12.22], [-7.62, 3.4, 12.34], [-8.9, 5.25, 12.47], [-9.46, 0.7, 12.57], [-6.36, 5.11, 12.6], [-8.9, 3.08, 14.02], [-6.92, 0.18, 14.05], [-6.36, 2.94, 14.14], [-10.16, 4.8, 14.27], [-10.16, 1.26, 14.39], [-9.46, 6.6, 14.91], [-6.92, 5.1, 15.36], [-7.62, 3.13, 15.87], [-7.62, 6.9, 16.0], [-8.9, 1.45, 16.12], [-9.46, 4.2, 16.22], [-6.36, 1.31, 16.25], [-8.9, 6.58, 17.67], [-6.92, 3.69, 17.7], [-6.36, 6.45, 17.8], [-10.16, 0.99, 17.92], [-10.16, 4.77, 18.05], [-9.46, 2.8, 18.56], [-6.91, 1.29, 19.01], [-7.67, 6.64, 19.5], [-7.64, 3.11, 19.64], [-8.91, 4.95, 19.77], [-9.46, 0.43, 19.9], [-6.37, 4.84, 19.86], [-8.89, 2.78, 21.32], [-6.86, 7.14, 21.31], [-6.35, 2.68, 21.37], [-10.14, 4.47, 21.78], [-10.16, 0.99, 21.82], [-9.43, 6.31, 22.24], [-6.86, 4.81, 22.68], [-7.65, 2.88, 23.16], [-7.59, 6.69, 23.18], [-8.81, 1.13, 23.36], [-9.3, 3.9, 23.55], [-6.37, 1.07, 23.42], [-6.5, 5.7, 45.1], [-6.14, 2.68, 44.88], [-4.71, 1.0, 44.76], [-5.11, 4.37, 44.51], [-3.62, 2.96, 44.34], [-3.71, 5.82, 44.33], [-7.79, 2.48, 42.6], [-7.43, 6.17, 43.27], [-2.45, 2.7, 42.71], [-2.56, 6.19, 42.73], [-5.77, 0.49, 43.03], [-8.69, 4.37, 42.73], [-1.53, 4.46, 42.79], [-2.78, 0.8, 43.27], [-5.88, 4.68, 42.65], [-9.47, 1.16, 42.78], [-3.79, 3.03, 41.22], [-1.36, 2.29, 41.06], [-1.18, 6.6, 41.29], [-3.74, 6.06, 41.09], [-10.0, 4.7, 40.86], [-5.29, 0.8, 40.68], [-5.08, 4.53, 40.76], [-10.13, 0.85, 40.86], [-6.29, 6.08, 40.34], [-8.91, 6.64, 40.37], [-8.81, 2.34, 40.47], [-6.3, 3.0, 40.36], [-2.65, 6.27, 38.87], [-2.46, 2.62, 39.13], [-7.61, 6.33, 38.83], [-7.62, 2.69, 38.84], [-1.21, 4.53, 38.95], [-3.89, 0.87, 38.95], [-6.78, 0.85, 38.9], [-8.47, 4.51, 38.9], [-0.78, 0.94, 38.84], [-4.28, 4.59, 38.84], [-8.83, 6.7, 37.22], [-6.4, 5.97, 37.21], [-6.32, 2.98, 37.27], [-8.86, 2.38, 37.21], [-4.96, 1.03, 36.83], [-0.15, 4.48, 36.82], [-0.01, 0.87, 36.91], [-5.05, 4.51, 36.9], [-1.24, 2.4, 36.5], [-3.83, 2.98, 36.45], [-3.76, 6.02, 36.57], [-1.26, 6.65, 36.52], [-7.74, 2.62, 34.97], [-7.55, 6.28, 35.24], [-2.52, 2.68, 34.93], [-2.54, 6.34, 34.94], [-6.3, 0.88, 35.06], [-8.97, 4.53, 35.05], [-1.69, 4.51, 35.0], [-3.39, 0.85, 35.0], [-5.86, 4.59, 34.95], [-9.37, 0.94, 34.94], [-3.74, 3.04, 33.32], [-1.32, 2.32, 33.32], [-1.24, 6.64, 33.38], [-3.78, 6.04, 33.32], [-10.05, 4.68, 32.93], [-5.23, 0.82, 32.93], [-5.09, 4.52, 33.01], [-10.14, 0.86, 33.0], [-6.32, 6.06, 32.6], [-8.92, 6.64, 32.56], [-8.85, 2.36, 32.67], [-6.34, 3.0, 32.62], [-2.62, 6.31, 31.23], [-2.46, 2.69, 31.37], [-7.61, 6.32, 31.01], [-7.64, 2.71, 31.04], [-1.25, 4.57, 31.22], [-3.92, 0.94, 31.19], [-6.78, 0.87, 31.03], [-8.46, 4.51, 31.13], [-0.77, 0.9, 30.95], [-4.22, 4.53, 31.12], [-8.88, 6.63, 29.42], [-6.34, 5.98, 29.42], [-6.31, 3.08, 29.43], [-8.81, 2.3, 29.41], [-5.05, 1.02, 29.14], [-0.31, 4.68, 28.72], [-10.17, 0.83, 29.01], [-4.94, 4.56, 29.19], [-0.99, 2.37, 28.21], [-3.72, 2.94, 28.83], [-3.59, 6.08, 29.1], [-1.18, 6.7, 28.24], [-7.9, 2.61, 27.32], [-7.67, 6.38, 27.37], [-2.63, 2.67, 27.16], [-2.92, 6.2, 27.16], [-6.3, 1.11, 27.29], [-9.07, 4.73, 27.19], [-1.85, 4.53, 27.08], [-3.48, 0.81, 27.22], [-4.81, 4.97, 27.11], [-9.06, 0.77, 27.14], [-3.37, 2.9, 25.35], [-3.48, 6.18, 25.14], [-5.14, 1.17, 25.22], [-5.11, 4.72, 25.1], [-6.5, 6.22, 25.0], [-6.44, 3.13, 25.11]], "relaxed_positions_A": [[-3.87, 3.36, 6.74], [-1.64, 0.46, 6.77], [-1.23, 3.26, 6.95], [-5.05, 4.95, 7.19], [-5.15, 1.58, 7.22], [-4.23, 6.87, 7.28], [-1.77, 5.37, 8.1], [-2.53, 3.38, 8.52], [-2.52, 7.21, 8.54], [-3.81, 1.69, 8.85], [-4.31, 4.56, 8.96], [-1.24, 1.62, 8.97], [-3.82, 6.86, 10.34], [-1.82, 3.97, 10.39], [-1.27, 6.76, 10.5], [-5.06, 1.26, 10.66], [-5.1, 5.09, 10.8], [-4.37, 3.1, 11.26], [-1.83, 1.59, 11.71], [-2.53, 6.93, 12.22], [-2.53, 3.4, 12.34], [-3.81, 5.25, 12.47], [-4.38, 0.7, 12.57], [-1.27, 5.11, 12.6], [-3.81, 3.08, 14.02], [-1.83, 0.18, 14.05], [-1.27, 2.94, 14.14], [-5.08, 4.8, 14.27], [-5.08, 1.26, 14.39], [-4.38, 6.6, 14.91], [-1.83, 5.1, 15.36], [-2.53, 3.13, 15.87], [-2.53, 6.9, 16.0], [-3.81, 1.45, 16.12], [-4.38, 4.2, 16.22], [-1.27, 1.31, 16.25], [-3.81, 6.58, 17.67], [-1.83, 3.69, 17.7], [-1.27, 6.45, 17.8], [-5.08, 0.99, 17.92], [-5.08, 4.77, 18.05], [-4.38, 2.8, 18.56], [-1.82, 1.3, 19.03], [-2.51, 6.62, 19.51], [-2.5, 3.11, 19.65], [-3.81, 4.97, 19.75], [-4.33, 0.41, 19.86], [-1.27, 4.81, 19.94], [-3.78, 2.84, 21.34], [-1.78, 7.12, 21.35], [-1.28, 2.67, 21.5], [-5.1, 4.53, 21.51], [-5.11, 1.01, 21.61], [-4.35, 6.32, 22.2], [-1.76, 4.79, 22.98], [-2.58, 2.82, 23.19], [-2.58, 6.7, 23.21], [-3.86, 1.17, 23.26], [-4.42, 3.96, 23.43], [-1.4, 1.05, 23.59], [-8.96, 3.36, 6.74], [-6.73, 0.46, 6.77], [-6.32, 3.26, 6.95], [-10.13, 4.95, 7.19], [-0.07, 1.58, 7.22], [-9.32, 6.87, 7.28], [-6.86, 5.37, 8.1], [-7.62, 3.38, 8.52], [-7.6, 7.21, 8.54], [-8.89, 1.69, 8.85], [-9.4, 4.56, 8.96], [-6.33, 1.62, 8.97], [-8.91, 6.86, 10.34], [-6.91, 3.97, 10.39], [-6.36, 6.76, 10.5], [-10.14, 1.26, 10.66], [-0.02, 5.09, 10.8], [-9.46, 3.1, 11.26], [-6.92, 1.59, 11.71], [-7.62, 6.93, 12.22], [-7.62, 3.4, 12.34], [-8.9, 5.25, 12.47], [-9.46, 0.7, 12.57], [-6.36, 5.11, 12.6], [-8.9, 3.08, 14.02], [-6.92, 0.18, 14.05], [-6.36, 2.94, 14.14], [-10.16, 4.8, 14.27], [-10.16, 1.26, 14.39], [-9.46, 6.6, 14.91], [-6.92, 5.1, 15.36], [-7.62, 3.13, 15.87], [-7.62, 6.9, 16.0], [-8.9, 1.45, 16.12], [-9.46, 4.2, 16.22], [-6.36, 1.31, 16.25], [-8.9, 6.58, 17.67], [-6.92, 3.69, 17.7], [-6.36, 6.45, 17.8], [-10.16, 0.99, 17.92], [-10.16, 4.77, 18.05], [-9.46, 2.8, 18.56], [-6.9, 1.29, 19.02], [-7.66, 6.63, 19.49], [-7.64, 3.11, 19.63], [-8.91, 4.96, 19.77], [-9.46, 0.42, 19.9], [-6.38, 4.84, 19.87], [-8.9, 2.79, 21.31], [-6.87, 7.14, 21.32], [-6.35, 2.68, 21.38], [-10.15, 4.47, 21.75], [-10.16, 0.99, 21.8], [-9.44, 6.31, 22.25], [-6.85, 4.82, 22.69], [-7.67, 2.89, 23.15], [-7.61, 6.68, 23.18], [-8.82, 1.13, 23.35], [-9.3, 3.92, 23.54], [-6.38, 1.06, 23.43], [-6.49, 5.69, 45.1], [-6.13, 2.67, 44.88], [-4.71, 0.99, 44.76], [-5.1, 4.36, 44.51], [-3.61, 2.95, 44.33], [-3.7, 5.81, 44.33], [-7.79, 2.46, 42.6], [-7.42, 6.16, 43.27], [-2.45, 2.69, 42.7], [-2.56, 6.18, 42.73], [-5.77, 0.47, 43.03], [-8.68, 4.36, 42.73], [-1.52, 4.45, 42.79], [-2.77, 0.79, 43.27], [-5.88, 4.66, 42.65], [-9.46, 1.15, 42.78], [-3.79, 3.01, 41.22], [-1.36, 2.28, 41.06], [-1.18, 6.59, 41.29], [-3.74, 6.05, 41.09], [-10.0, 4.69, 40.86], [-5.29, 0.79, 40.68], [-5.08, 4.52, 40.76], [-10.12, 0.84, 40.86], [-6.28, 6.07, 40.34], [-8.91, 6.63, 40.37], [-8.8, 2.33, 40.47], [-6.29, 2.99, 40.36], [-2.65, 6.26, 38.86], [-2.46, 2.61, 39.13], [-7.6, 6.32, 38.83], [-7.62, 2.68, 38.84], [-1.21, 4.52, 38.95], [-3.88, 0.86, 38.95], [-6.77, 0.84, 38.9], [-8.47, 4.5, 38.9], [-0.77, 0.93, 38.84], [-4.28, 4.58, 38.84], [-8.82, 6.69, 37.22], [-6.39, 5.96, 37.21], [-6.32, 2.97, 37.27], [-8.86, 2.37, 37.21], [-4.96, 1.01, 36.83], [-0.14, 4.47, 36.82], [0.0, 0.86, 36.91], [-5.05, 4.5, 36.9], [-1.23, 2.39, 36.5], [-3.83, 2.97, 36.45], [-3.76, 6.01, 36.57], [-1.25, 6.64, 36.52], [-7.73, 2.61, 34.97], [-7.54, 6.27, 35.24], [-2.52, 2.67, 34.93], [-2.53, 6.33, 34.94], [-6.29, 0.87, 35.06], [-8.97, 4.52, 35.05], [-1.69, 4.5, 35.0], [-3.38, 0.84, 35.0], [-5.86, 4.58, 34.95], [-9.36, 0.93, 34.94], [-3.74, 3.03, 33.32], [-1.31, 2.31, 33.32], [-1.23, 6.62, 33.38], [-3.77, 6.03, 33.32], [-10.04, 4.67, 32.93], [-5.22, 0.81, 32.92], [-5.08, 4.51, 33.01], [-10.13, 0.85, 33.0], [-6.32, 6.05, 32.6], [-8.91, 6.63, 32.56], [-8.84, 2.35, 32.67], [-6.34, 2.99, 32.62], [-2.62, 6.3, 31.22], [-2.46, 2.68, 31.35], [-7.61, 6.3, 31.01], [-7.63, 2.7, 31.04], [-1.23, 4.56, 31.21], [-3.9, 0.93, 31.2], [-6.78, 0.85, 31.05], [-8.45, 4.5, 31.14], [-0.76, 0.9, 30.95], [-4.21, 4.52, 31.12], [-8.88, 6.61, 29.42], [-6.33, 5.98, 29.44], [-6.3, 3.06, 29.45], [-8.78, 2.28, 29.4], [-5.06, 1.03, 29.13], [-0.29, 4.68, 28.7], [-10.15, 0.82, 29.01], [-4.94, 4.55, 29.19], [-0.97, 2.36, 28.2], [-3.72, 2.94, 28.82], [-3.57, 6.05, 29.1], [-1.17, 6.7, 28.23], [-7.91, 2.59, 27.3], [-7.65, 6.38, 27.34], [-2.6, 2.65, 27.16], [-2.92, 6.2, 27.16], [-6.31, 1.12, 27.3], [-9.08, 4.76, 27.13], [-1.86, 4.52, 27.09], [-3.47, 0.81, 27.24], [-4.81, 4.96, 27.11], [-9.05, 0.75, 27.13], [-3.33, 2.88, 25.35], [-3.48, 6.17, 25.15], [-5.13, 1.19, 25.2], [-5.13, 4.73, 25.11], [-6.54, 6.21, 25.03], [-6.45, 3.14, 25.14]], "largest_force_eV_per_A": 0.082}, "notes_on_the_results": {"warnings": ["In the slab of Bi₂Sn₂O₇, the elements' potentials have shifted from the bulk's by amounts that differ by 0.27 eV, and their mean places its edges.", "Bi₂Sn₂O₇'s bare levels, and so the dipole, are those of its partly filled plane, and may be far from a real surface's. So may the line-up, where the crystals hardly bond.", "In the joined cell, through much of the slab of Bi₂Sn₂O₇, some distances between neighbours have changed by about 0.4 Å beyond any strain, so it may no longer have the structure that is named.", "The comparison with measurements had no search of the whole zone, and took every spin–orbit shift from r²SCAN, so it doesn't test how the edges of Bi₂Sn₂O₇ are found here."]}, "run_times": ["structure search with the learned potential PET-MAD and D3 (230 atoms): 1,287 s on 16 vCPUs (AMD EPYC).", "r²SCAN+rVV10 potentials and edges of a bulk crystal in our DFT code, 2 runs (12 to 22 atoms): 8 to 18 s each on 16 vCPUs (AMD EPYC, Intel Xeon).", "HSE06 band edges of a bulk crystal in our DFT code (12 atoms): 8 s on 16 vCPUs (AMD EPYC).", "HSE06 band edges of a bulk crystal in our DFT code (22 atoms): 12 s on 60 vCPUs (AMD EPYC).", "r²SCAN+rVV10 relaxation of a slab in our DFT code, 5 runs (110 to 230 atoms): 49 to 923 s each on 16 vCPUs (AMD EPYC, Intel Xeon).", "r²SCAN+rVV10 single point of a slab in our DFT code, 5 runs (110 to 230 atoms): 48 to 301 s each on 16 vCPUs (AMD EPYC, Intel Xeon).", "HSE06 band edges of ZrO₂, at listed points and over the zone, in our DFT code (12 atoms): 14 s on 16 vCPUs (AMD EPYC).", "HSE06 band edges of Bi₂Sn₂O₇, at listed points and over the zone, in our DFT code (22 atoms): 24 s on 16 vCPUs (AMD EPYC).", "HSE06 band edges of Bi₂Sn₂O₇ over the zone, without and with spin–orbit coupling, each started from r²SCAN, in our DFT code (22 atoms): 488 s on 16 vCPUs (Intel Xeon)."]}